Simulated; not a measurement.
{"property": "how strain changes a point defect's energies", "host": "wurtzite GaN", "formula": "GaN", "defect": "an interstitial H paired with an interstitial N", "symbol": "H_i–N_i", "method": "Plane-wave PAW DFT, in a supercell of 300 sites with one k-point at Γ, Gaussian smearing of 0.01 eV and no symmetry, at 0 K and without vibrations, dispersion or spin–orbit coupling. Each charge starts from its own lowest site, structure and spin, which a search of many sites, rebonded shapes and random moves had found in r²SCAN and HSE06, without strain and with an older build. HSE06 relaxed the atoms to 0.005 eV/Å without strain, and to 0.01 at each strain of the series. DD-r²SCAN and r²SCAN each moved the atoms again, without strain. Each method has its own lattice and elastic constants, and its cutoff's middle is 510 eV in HSE06, 570 eV in DD-r²SCAN and 570 eV in r²SCAN. DD-r²SCAN is a dielectric-dependent global hybrid on r²SCAN, whose 18.4% of exact exchange is the inverse of r²SCAN's optical permittivity. G₀W₀ gives only the slope of the host's gap, on r²SCAN's orbitals and lattice and among 6×6×2 k-points, and warned that its gap or screening isn't converged. Each relaxed cell was searched for lower electronic states, with an open shell's net spin held. A strained one starts from the unstrained structure and magnetic order, so another form may come lower under strain. Dipoles come from the stress less the perfect supercell's, averaged over the defect's own symmetry. Charged formation energies have Kumagai and Oba's correction, with r²SCAN's static permittivity and its slope in the strain. Their dipoles take the band edge's own slope, in place of the program's estimated offset.", "known_error": "Against measurements, and as a share of their mean size, HSE06 missed the volumes of 12 dopants in Si, Ge, GaAs and diamond by 20% on average, the pressure shifts of 16 levels in Si, Ge, GaAs and InP by 19%, and the traceless dipoles of 6 defects in Si and diamond by 26%, with every clear sign right. Most of those levels' shifts are largely the band's own. No other host was checked, and so no oxide or nitride.", "definitions": "Strain and stress are positive in tension. The conventional cell's a lies along x and its b in the plane of x and y, and tensors are listed as xx, yy, zz, yz, xz and xy. The elastic dipole is minus the formation energy's slope in the strain, with the atoms' chemical potentials fixed. The relaxation volume is that energy's slope in the pressure, where 1 Å³ is 6.24 meV/GPa. It's the crystal's change of volume at a fixed number of sites. An atom's listed neighbours are only its nearest, and may leave out bonds that are over about a tenth longer. A charged defect's values depend on where its electrons go, and have the Fermi level tied to the valence band's top unless they name the conduction band. Where a strain splits either edge, dipoles and slopes take its mean, while the series takes the highest valence state and the lowest conduction one. Under biaxial strain the crystal is a film on the named plane with a free face, and under uniaxial stress a bar along the named direction with free sides, both by linear elasticity. Slopes are for the printed orientation under each equivalent plane or direction. The series takes at each sign the one that lowers the energy most, as if the defect could turn. Each charge is oriented and turned by itself, so the difference of two charges' printed slopes needn't be a level's. The values hold only for the printed form and its copies under the host's symmetry. Any form on an unlike site or along an unlike bond (basal instead of along c, or the reverse) wasn't strained, though it can lie close in energy and have slopes of the other sign.", "notes": ["At the charge +2: In the search this pair lay above its separated parts at every Fermi level, so it isn't bound, and would last only while they can't move.", "At a biaxial strain of -2% in HSE06, the charge +2 may have changed its form, as an atom moved 0.36 Å.", "At a biaxial strain of -1% in HSE06, the charge +2 may have changed its form, as an atom moved 0.30 Å and its energy is 18 meV higher than the stresses account for."], "host_crystal": {"space_group": "P6_3mc", "a_b_c_Å": {"HSE06": [3.185, 3.185, 5.178], "DD-r²SCAN": [3.171, 3.171, 5.157], "r²SCAN": [3.184, 3.184, 5.184]}, "volume_per_atom_Å3": {"HSE06": 11.37, "DD-r²SCAN": 11.23, "r²SCAN": 11.38}, "bulk_modulus_GPa": {"HSE06": 199, "DD-r²SCAN": 209, "r²SCAN": 196}, "elastic_constants_in_HSE06_GPa": {"C11": 368, "C12": 134, "C13": 96, "C33": 402, "C44": 101, "C66": 117}, "band_gap_eV": {"HSE06": 3.22, "DD-r²SCAN": 3.81, "r²SCAN": 2.37}, "gap_under_pressure_meV_per_GPa": {"HSE06": 38.6, "DD-r²SCAN": 37.6, "r²SCAN": 35.7, "G₀W₀": 46.2}, "dipole_to_add_per_unit_charge_for_the_conduction_band_in_HSE06_eV": [5.9, 5.9, 11.2, 0.0, 0.0, 0.0]}, "states": [{"charge": 2, "net_spin_μB": 0, "structure_in_HSE06": {"point_group_within_0.1_Å": "1", "in_words": "One H lies between the sites, with 1 N at 1.04 Å. One N has 1 N at 1.23 Å and 2 Ga at 1.99 to 2.00 Å, and lies 0.57 Å from a site of N, which in the perfect crystal has 4 neighbours at a mean 1.95 Å. One N has 1 H at 1.04 Å, 1 N at 1.23 Å and 1 Ga at 2.02 Å, and lies 0.71 Å from a site of N, which in the perfect crystal has 4 neighbours at a mean 1.95 Å. The host's other largest moves are Ga by 0.59 Å, Ga by 0.46 Å and Ga by 0.43 Å.", "nearest_atoms_Å": ["N -0.89 -0.03 0.46", "N 0.14 -0.39 -0.11", "H 0.75 0.42 -0.35", "Ga -0.62 1.87 0.97", "Ga -2.31 -1.36 0.94", "Ga 1.45 -1.54 0.93", "Ga -0.50 -0.37 -2.35"]}, "Bader_charges_and_volumes_in_HSE06": "H +0.37 e and 2.2 Å³; N -0.56 e and 10.5 Å³; N -0.59 e and 9.5 Å³; the perfect host's Ga +1.69 e and 9.1 Å³; the perfect host's N -1.69 e and 13.7 Å³", "elastic_dipole_eV": {"HSE06": [22.9, 23.0, 13.6, 0.3, -0.9, -5.1], "DD-r²SCAN": [23.5, 23.7, 14.0, 0.4, -1.0, -5.1], "r²SCAN": [22.4, 22.6, 14.2, 0.8, -1.2, -4.8]}, "relaxation_volume_Å3": {"HSE06": 16.0, "DD-r²SCAN": 15.6, "r²SCAN": 16.1}, "relaxation_volume_with_the_Fermi_level_at_the_conduction_band_Å3": {"HSE06": 28.3, "DD-r²SCAN": 27.7, "r²SCAN": 27.5}, "slopes_of_the_formation_energy": {"meV_per_%_of_biaxial_strain": {"(0 0 1)": {"HSE06": -394, "DD-r²SCAN": -403, "r²SCAN": -384}}, "meV_per_%_of_strain_under_uniaxial_stress": {"[1 0 0]": {"HSE06": -133, "DD-r²SCAN": -134, "r²SCAN": -128}, "[1 1 0]": {"HSE06": -76, "DD-r²SCAN": -77, "r²SCAN": -76}, "[0 1 0]": {"HSE06": -192, "DD-r²SCAN": -195, "r²SCAN": -185}}}}, {"charge": 1, "net_spin_μB": 1, "structure_in_HSE06": {"point_group_within_0.04_Å": "1", "in_words": "One H lies between the sites, with 1 N at 1.03 Å. One N has 1 N at 1.33 Å and 2 Ga at 1.92 Å, and lies 0.64 Å from a site of N, which in the perfect crystal has 4 neighbours at a mean 1.95 Å. One N has 1 H at 1.03 Å, 1 N at 1.33 Å and 2 Ga at 1.97 to 1.99 Å, and lies 0.72 Å from a site of N, which in the perfect crystal has 4 neighbours at a mean 1.95 Å. The host's other largest moves are Ga by 0.38 Å, Ga by 0.38 Å and Ga by 0.33 Å. The largest moments, in μB, are 0.56 on N and 0.18 on N.", "nearest_atoms_Å": ["N -0.90 -0.02 0.53", "N 0.14 -0.40 -0.21", "H 0.76 0.41 -0.32", "Ga -0.58 1.82 1.00", "Ga -2.25 -1.31 0.93", "Ga 1.41 -1.45 0.87", "Ga -0.40 -0.40 -2.13"]}, "Bader_charges_and_volumes_in_HSE06": "H +0.35 e and 2.2 Å³; N -0.77 e and 10.8 Å³; N -0.87 e and 9.6 Å³", "elastic_dipole_eV": {"HSE06": [20.1, 17.5, 15.1, 2.4, -2.8, -4.5], "DD-r²SCAN": [20.8, 18.1, 15.6, 2.5, -2.9, -4.6], "r²SCAN": [20.3, 17.7, 15.1, 2.4, -2.8, -4.5]}, "relaxation_volume_Å3": {"HSE06": 14.1, "DD-r²SCAN": 13.9, "r²SCAN": 14.4}, "relaxation_volume_with_the_Fermi_level_at_the_conduction_band_Å3": {"HSE06": 20.3, "DD-r²SCAN": 20.0, "r²SCAN": 20.2}, "slopes_of_the_formation_energy": {"meV_per_%_of_biaxial_strain": {"(0 0 1)": {"HSE06": -302, "DD-r²SCAN": -313, "r²SCAN": -309}}, "meV_per_%_of_strain_under_uniaxial_stress": {"[1 0 0]": {"HSE06": -120, "DD-r²SCAN": -124, "r²SCAN": -122}, "[1 1 0]": {"HSE06": -43, "DD-r²SCAN": -44, "r²SCAN": -44}, "[0 1 0]": {"HSE06": -146, "DD-r²SCAN": -149, "r²SCAN": -147}}}}, {"charge": 0, "net_spin_μB": 0, "structure_in_HSE06": {"point_group_within_0.1_Å": "1", "in_words": "One H lies between the sites, with 1 N at 1.02 Å. One N has 1 N at 1.42 Å and 2 Ga at 1.85 to 1.86 Å, and lies 0.72 Å from a site of N, which in the perfect crystal has 4 neighbours at a mean 1.95 Å. One N has 1 H at 1.02 Å, 1 N at 1.42 Å and 2 Ga at 1.91 Å, and lies 0.74 Å from a site of N, which in the perfect crystal has 4 neighbours at a mean 1.95 Å. The host's other largest moves are Ga by 0.32 Å and Ga by 0.31 Å.", "nearest_atoms_Å": ["N -0.83 -0.04 0.71", "N 0.11 -0.39 -0.30", "H 0.72 0.43 -0.40", "Ga -2.26 -1.22 0.84", "Ga -0.62 1.79 0.92", "Ga -0.45 -0.35 -2.12", "Ga 1.35 -1.37 0.76"]}, "Bader_charges_and_volumes_in_HSE06": "H +0.33 e and 2.2 Å³; N -1.14 e and 11.3 Å³; N -0.99 e and 9.6 Å³", "elastic_dipole_eV": {"HSE06": [20.5, 15.8, 14.3, 2.7, -2.9, -4.9], "DD-r²SCAN": [21.1, 16.3, 14.9, 2.8, -3.0, -4.9], "r²SCAN": [20.5, 15.8, 14.2, 2.7, -2.8, -4.8]}, "relaxation_volume_Å3": {"HSE06": 13.6, "DD-r²SCAN": 13.4, "r²SCAN": 13.8}, "slopes_of_the_formation_energy": {"meV_per_%_of_biaxial_strain": {"(0 0 1)": {"HSE06": -294, "DD-r²SCAN": -302, "r²SCAN": -297}}, "meV_per_%_of_strain_under_uniaxial_stress": {"[1 0 0]": {"HSE06": -131, "DD-r²SCAN": -133, "r²SCAN": -131}, "[1 1 0]": {"HSE06": -29, "DD-r²SCAN": -29, "r²SCAN": -29}, "[0 1 0]": {"HSE06": -141, "DD-r²SCAN": -142, "r²SCAN": -140}}}}], "levels": [{"transition": "(+2/+1)", "notes": ["In r²SCAN it lies outside the gap."], "above_the_valence_band_eV": {"HSE06": 0.05, "DD-r²SCAN": 0.11, "r²SCAN": -0.42}, "growth_of_its_distance_from_the_valence_band_meV_per_GPa": {"HSE06": -11, "DD-r²SCAN": -10, "r²SCAN": -10}, "growth_of_its_distance_from_the_conduction_band_meV_per_GPa": {"HSE06": 50, "DD-r²SCAN": 48, "r²SCAN": 46}}, {"transition": "(+1/0)", "above_the_valence_band_eV": {"HSE06": 1.71, "DD-r²SCAN": 1.97, "r²SCAN": 1.2}, "growth_of_its_distance_from_the_valence_band_meV_per_GPa": {"HSE06": -4, "DD-r²SCAN": -4, "r²SCAN": -4}, "growth_of_its_distance_from_the_conduction_band_meV_per_GPa": {"HSE06": 42, "DD-r²SCAN": 41, "r²SCAN": 40}}], "agreement_of_the_methods": "Each of the defect's volumes and slopes has 3 methods. Of the 21 that aren't close to zero, they agree on every sign, and their range is a median 3% of the largest size. They agree on the order of the charges' volumes.", "series_in_HSE06": {"hydrostatic_pressure": {"volume_change_%": [-1.5, 0.0, 1.5], "pressure_GPa": [3.09, 0.0, -2.88], "band_gap_eV": [3.341, 3.225, 3.11], "charge_+2": {"change_in_formation_energy_meV": [299, 0, -292], "the_same_at_the_conduction_band_meV": [531, 0, -522], "mean_distance_from_H_to_its_1_nearest_N_Å": [1.04, 1.04, 1.041], "mean_distance_from_N_to_its_1_nearest_N_Å": [1.232, 1.233, 1.233], "mean_distance_from_N_to_its_1_nearest_H_Å": [1.04, 1.04, 1.041]}, "charge_+1": {"change_in_formation_energy_meV": [267, 0, -258], "the_same_at_the_conduction_band_meV": [383, 0, -373], "mean_distance_from_H_to_its_1_nearest_N_Å": [1.027, 1.027, 1.027], "mean_distance_from_N_to_its_1_nearest_N_Å": [1.33, 1.332, 1.334], "mean_distance_from_N_to_its_1_nearest_H_Å": [1.027, 1.027, 1.027]}, "charge_0": {"change_in_formation_energy_meV": [257, 0, -248], "mean_distance_from_H_to_its_1_nearest_N_Å": [1.02, 1.021, 1.021], "mean_distance_from_N_to_its_1_nearest_N_Å": [1.421, 1.424, 1.427], "mean_distance_from_N_to_its_1_nearest_H_Å": [1.02, 1.021, 1.021]}, "(+2/+1)_above_the_valence_band_eV": [0.022, 0.055, 0.088], "(+1/0)_above_the_valence_band_eV": [1.697, 1.707, 1.717]}, "biaxial_strain_on_(0 0 1)": {"strain_%": [-2.0, -1.0, 0.0, 1.0, 2.0], "stress_GPa": [-9.77, -4.71, 0.0, 4.37, 8.4], "volume_change_per_unit_strain": 1.52, "band_gap_eV": [3.321, 3.282, 3.225, 3.094, 2.944], "rise_of_the_valence_top_beyond_its_mean_slope_meV": [15, 4, 0, 62, 137], "charge_+2": {"change_in_formation_energy_meV": [687, 375, 0, -277, -536], "the_same_at_the_conduction_band_meV": [879, 489, 0, -539, -1098], "mean_distance_from_H_to_its_1_nearest_N_Å": [1.04, 1.04, 1.04, 1.04, 1.04], "mean_distance_from_N_to_its_1_nearest_N_Å": [1.229, 1.232, 1.233, 1.231, 1.23], "mean_distance_from_N_to_its_1_nearest_H_Å": [1.04, 1.04, 1.04, 1.04, 1.04]}, "charge_+1": {"change_in_formation_energy_meV": [617, 306, 0, -239, -462], "the_same_at_the_conduction_band_meV": [713, 363, 0, -370, -743], "mean_distance_from_H_to_its_1_nearest_N_Å": [1.026, 1.027, 1.027, 1.027, 1.027], "mean_distance_from_N_to_its_1_nearest_N_Å": [1.328, 1.33, 1.332, 1.334, 1.336], "mean_distance_from_N_to_its_1_nearest_H_Å": [1.026, 1.027, 1.027, 1.027, 1.027]}, "charge_0": {"change_in_formation_energy_meV": [500, 288, 0, -297, -595], "mean_distance_from_H_to_its_1_nearest_N_Å": [1.015, 1.02, 1.021, 1.021, 1.022], "mean_distance_from_N_to_its_1_nearest_N_Å": [1.434, 1.425, 1.424, 1.425, 1.427], "mean_distance_from_N_to_its_1_nearest_H_Å": [1.015, 1.02, 1.021, 1.021, 1.022]}, "(+2/+1)_above_the_valence_band_eV": [-0.015, -0.014, 0.055, 0.093, 0.129], "notes": ["At -2% and -1%, (+2/+1) lies in the valence band, so the charge +2 isn't stable in the gap there, though the supercell holds it."], "(+1/0)_above_the_valence_band_eV": [1.591, 1.69, 1.707, 1.649, 1.574]}, "uniaxial_stress_along_[1 0 0]_unless_another_is_named": {"strain_%": [-1.0, 0.0, 1.0], "stress_GPa": [-3.15, 0.0, 3.02], "volume_change_per_unit_strain": 0.52, "band_gap_eV": [3.206, 3.225, 3.166], "rise_of_the_valence_top_beyond_its_mean_slope_meV": [39, 0, 36], "charge_+2": {"direction": ["[1 1 0]", null, "[0 1 0]"], "change_in_formation_energy_meV": [152, 0, -123], "the_same_at_the_conduction_band_meV": [115, 0, -241], "mean_distance_from_H_to_its_1_nearest_N_Å": [1.041, 1.04, 1.04], "mean_distance_from_N_to_its_1_nearest_N_Å": [1.233, 1.233, 1.231], "mean_distance_from_N_to_its_1_nearest_H_Å": [1.041, 1.04, 1.04]}, "charge_+1": {"direction": ["[1 1 0]", null, "[0 1 0]"], "change_in_formation_energy_meV": [81, 0, -111], "the_same_at_the_conduction_band_meV": [62, 0, -170], "mean_distance_from_H_to_its_1_nearest_N_Å": [1.027, 1.027, 1.027], "mean_distance_from_N_to_its_1_nearest_N_Å": [1.331, 1.332, 1.332], "mean_distance_from_N_to_its_1_nearest_H_Å": [1.027, 1.027, 1.027]}, "charge_0": {"direction": ["[1 1 0]", null, "[0 1 0]"], "change_in_formation_energy_meV": [28, 0, -142], "mean_distance_from_H_to_its_1_nearest_N_Å": [1.021, 1.021, 1.021], "mean_distance_from_N_to_its_1_nearest_N_Å": [1.422, 1.424, 1.423], "mean_distance_from_N_to_its_1_nearest_H_Å": [1.021, 1.021, 1.021]}, "(+2/+1)_above_the_valence_band_eV": [-0.017, 0.055, 0.067], "notes": ["At -1%, (+2/+1) lies in the valence band, so the charge +2 isn't stable in the gap there, though the supercell holds it."], "(+1/0)_above_the_valence_band_eV": [1.654, 1.707, 1.676]}}, "run_times": ["HSE06 relaxation and search for lower states of the perfect supercell, in the DFT code (300 atoms): 44 s on one H100.", "HSE06 relaxation and search for lower states, in the DFT code, 3 runs (302 atoms): 48 to 69 s each on one H200.", "HSE06 relaxations and searches for lower states under strain of the perfect supercell, in the DFT code, 4 runs (300 atoms): 83 to 145 s each on one H200.", "HSE06 relaxations and searches for lower states under strain, in the DFT code, 3 runs (302 atoms): 281 to 371 s each on one H200.", "DD-r²SCAN relaxation and search for lower states of the perfect supercell, in the DFT code (300 atoms): 58 s on one H200.", "DD-r²SCAN relaxation and search for lower states, in the DFT code, 3 runs (302 atoms): 53 to 88 s each on one H200.", "r²SCAN relaxation and search for lower states of the perfect supercell, in the DFT code (300 atoms): 103 s on 32 vCPUs (AMD EPYC).", "r²SCAN relaxation and search for lower states, in the DFT code, 3 runs (302 atoms): 166 to 545 s each on 32 vCPUs (AMD EPYC, Intel Xeon)."]}